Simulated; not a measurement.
{"property": "binding of a point defect to a dislocation", "host": "Au", "host_structure": "fcc", "dislocation": "1/2⟨110⟩ edge dislocation", "burgers_vector": "1/2⟨110⟩, 2.89 Å long", "line": "⟨112⟩", "glide_plane": "{111}", "defect": "Pt in place of Au", "series": ["Substitutes for Au, and its vacancy, at the 1/2⟨110⟩ edge dislocation in Au, by defect", "Pt in place of Au at the dislocations of Au, by dislocation", "Substitutional Pt at the 1/2⟨110⟩ edge dislocation in fcc elements, by host"], "definition": "The defect's energy in the perfect crystal less that at its best place found at the core, each over the same cell without it, so that a positive value means attraction. The defect is defined by the atoms added and removed, and may take any shape.", "cell": "A periodic cell of 744 atoms, 10.0 Å long along the line, has two straight dislocations of opposite sign. Each lies 26 Å from the nearest other, and the cell was strained to cancel its mean normal stresses across the line, which leaves shear stresses of up to 0.5 GPa. Like dislocations repeat every 45 Å on a glide plane, which makes a split or spread core narrower than a lone one. One dislocation takes the defect.", "method": "Plane-wave PAW DFT in our DFT code, at 0 K, with no vibrations or spin–orbit coupling. Every run has a cutoff of 330 eV (the middle of its fade, and below the program's default for many elements), with our DFT code's larger frozen core for Au, and Gaussian smearing of 0.25 eV. PBEsol relaxed the structures, at its own lattice. The values in r²SCAN and RPBE are single points on those, scaled to each one's own volume. Each supercell's energy follows our DFT code's search for lower electronic states, magnetic ones included. The reference is a perfect supercell of 288 atoms with the same length along the line. Forces are under 0.02 eV/Å, with the atoms over 12 Å across the line from the defect held, on a 1×1×2 k-mesh that is shifted by a quarter step. Half-shifted meshes of 2×2×6 and 3×3×6 in the two cells, run from the same moments with no new search, change PBEsol's binding by -0.05 eV, which is added to each method's value. They also decide between places within 0.08 eV.", "search": "At the core the learned potential PET-MAD made 38 relaxations, from unlike sites and from random leaps. DFT relaxed 6 structures: the lowest of those and some sites picked for their strain or bonding. The perfect crystal was searched likewise, with 1 in DFT.", "known_errors": "This kind of calculation narrowly missed its check against measurements. r²SCAN gave 9 of 13 bindings within a factor of 1.5 (median error 18%), while H in Al, N in Fe, O in Ta and Ag in Al were 36 to 70% too weak. Differences between like cases had 13 of 16 signs right, but a median error of 53%, where 50% was allowed. That covers only the hosts Al, Fe, Ni, Cu, Ag, Ta and W. In a test with embedded-atom potentials, this cell bound a vacancy 16% more strongly in Al and 26% more strongly in Cu than a cell over twice as wide. In 5 DFT repeats, a line at least half as long again changed the binding by 0.015 eV (3%) on average. In 11 random cases, a search twice as wide and from another seed changed none by over 0.03 eV (3%). On nine bindings in Al, Cu, Mo and W, eight of them in smaller cells, r²SCAN in VASP differed by 0.012 eV (2%) on average, and by at most 0.035 eV (9%). On 27 in Al, Nb and Ta it differed by 0.029 eV (4%) on average, and most for Fe, whose moments differed too: by 0.12 eV (14%) in Ta, and by 0.23 eV in Nb, where our DFT code found no binding. In 58 tests of r²SCAN, PBEsol and RPBE on small cells, these settings gave forces within 0.5% of those at 600 eV with the default cores.", "doubts": ["Some of these results are doubtful; see the notes after them."], "binding_energy_eV": {"PBEsol": 0.02, "r²SCAN": 0.02, "RPBE": 0.01}, "agreement": "At least one is within 0.03 eV of zero, so the sign is unsure. They span 0.01 eV, or 60% of their mean size.", "by_place": {"about": "PBEsol's binding at each unlike place that it relaxed, on the relaxations' mesh, plus the finer meshes' change of the best place's binding. So the other rows can be 0.1 eV off.", "columns": ["x from the core's middle (Å)", "y", "the clean site's volume (% over the crystal's)", "nearest atoms", "binding (eV)"], "rows": [[-5.5, -0.9, -1.3, "11 Au at 2.73–2.90 Å", 0.02], [5.6, -3.3, -1.0, "12 Au at 2.80–2.91 Å", 0.02], [-4.2, -0.9, -1.4, "11 Au at 2.73–2.91 Å", 0.01], [15.3, -0.4, 0.0, "12 Au at 2.84–2.88 Å", 0.01, "between the dislocations"], [-2.9, -5.7, -0.7, "12 Au at 2.81–2.92 Å", 0.01], [-4.7, 1.6, 5.3, "13 Au at 2.78–3.42 Å", -0.15]]}, "structures_in_PBEsol": {"about": "Of the main states. Atoms are given in Å from the guest, with z along the line, and at the core y normal to {111}. The crystal's nearest neighbours are 2.89 Å apart. A Löwdin charge depends on its basis, and suits only a comparison of the two places.", "clean_core": {"atoms_unlike_the_crystal's_by_common_neighbour_analysis_in_5.00_ang_of_line": {"hcp": 10, "other": 9}}, "at_the_core": {"ang_from_the_core's_middle": 5.6, "side": "the extra half-plane's (compressed)", "clean_site's_Voronoi_volume_percent_over_the_crystal's": -1.3, "nearest_atoms": "11 Au at 2.73–2.90 Å", "ang_off_its_site": 0.04, "host_atoms_that_moved_over_0.3_bonds": 0, "Lowdin_charge_e": -0.12, "moment_added_to_the_cell_muB": 0.0, "atoms": ["Pt 0.00 0.00 0.00", "Au 2.73 0.01 -0.14", "Au -2.75 0.16 0.12", "Au 1.37 0.01 2.41", "Au -1.37 0.09 -2.42", "Au -0.74 2.43 1.15", "Au 0.78 2.39 -1.27", "Au 1.28 -2.40 -0.86", "Au -1.52 -2.31 -0.78", "Au -0.12 -2.36 1.67", "Au -1.37 0.07 2.55", "Au 1.36 -0.01 -2.56", "Au 2.38 2.41 1.27", "Au -2.30 2.52 -1.39", "Au 2.70 -2.42 1.61", "Au -0.12 -2.38 -3.33", "Au -2.94 -2.25 1.75"]}, "in_the_perfect_crystal": {"nearest_atoms": "12 Au at 2.86–2.87 Å", "ang_off_its_site": 0.0, "host_atoms_that_moved_over_0.3_bonds": 0, "Lowdin_charge_e": -0.12, "moment_added_to_the_cell_muB": 0.0, "atoms": ["Pt 0.00 0.00 0.00", "Au 2.86 0.00 0.00", "Au 0.00 -2.34 1.65", "Au -1.43 -2.34 -0.83", "Au -1.43 0.00 2.48", "Au 1.43 -2.34 -0.83", "Au 0.00 2.34 -1.65", "Au -1.43 0.00 -2.48", "Au 1.43 0.00 2.49", "Au -2.87 0.00 0.00", "Au -1.43 2.34 0.83", "Au 1.43 0.00 -2.48", "Au 1.43 2.34 0.83", "Au -2.89 2.36 -1.67", "Au -2.89 -2.36 1.67", "Au 2.89 -2.36 1.67", "Au 2.89 2.36 -1.67", "Au 0.00 -2.36 -3.34", "Au 0.00 2.36 3.34"]}}, "notes_on_the_results": {"doubts": ["The defect is hardly bound or is repelled, so the value is only that of the best place tried, 6 Å from the core's middle, and would tend to zero farther out."]}, "run_times": ["PBEsol relaxation of the host alone in the dipole's cell, with a search for lower electronic states, in our DFT code (744 atoms): 308 s on one H100.", "a search of a defect's sites and shapes, with the learned potential PET-MAD, 2 runs (288 to 744 atoms): 143 to 207 s each on 16 vCPUs (AMD EPYC 9755).", "PBEsol relaxation of the defect in the dipole's cell, with a search for lower electronic states, in our DFT code, 6 runs (744 atoms): 237 to 268 s each on one H100.", "PBEsol single point of the host alone in the dipole's cell, on a finer mesh, in our DFT code (744 atoms): 249 s on one H100.", "PBEsol single point of the defect in the dipole's cell, on a finer mesh, in our DFT code, 3 runs (744 atoms): 246 to 252 s each on one H100.", "r²SCAN single point of the defect in the dipole's cell, with a search for lower electronic states, in our DFT code (744 atoms): 347 s on one H100.", "r²SCAN single point of the host alone in the dipole's cell, with a search for lower electronic states, in our DFT code (744 atoms): 338 s on one H100.", "RPBE single point of the defect in the dipole's cell, with a search for lower electronic states, in our DFT code (744 atoms): 219 s on one H100.", "RPBE single point of the host alone in the dipole's cell, with a search for lower electronic states, in our DFT code (744 atoms): 200 s on one H100.", "PBEsol relaxation of the host alone in the perfect supercell, with a search for lower electronic states, in our DFT code (288 atoms): 30 s on one H100.", "PBEsol relaxation of the defect in the perfect supercell, with a search for lower electronic states, in our DFT code (288 atoms): 37 s on one H100.", "PBEsol single point of the host alone in the perfect supercell, on a finer mesh, in our DFT code (288 atoms): 30 s on one H100.", "PBEsol single point of the defect in the perfect supercell, on a finer mesh, in our DFT code (288 atoms): 31 s on one H100.", "r²SCAN single point of the defect in the perfect supercell, with a search for lower electronic states, in our DFT code (288 atoms): 46 s on one H100.", "r²SCAN single point of the host alone in the perfect supercell, with a search for lower electronic states, in our DFT code (288 atoms): 42 s on one H100.", "RPBE single point of the defect in the perfect supercell, with a search for lower electronic states, in our DFT code (288 atoms): 33 s on one H100.", "RPBE single point of the host alone in the perfect supercell, with a search for lower electronic states, in our DFT code (288 atoms): 31 s on one H100."]}